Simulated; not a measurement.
{"title": "A metal's adatom takes a ligand from the terrace and desorbs (the metal and its face: Ni on Ni(111); the element that it takes: Cl; the atoms of that element that it already has: 1; its other ligands, which are O atoms: 0; the atoms of that element on the cell's terrace: 6)", "sort": "a metal's adatom takes a ligand from the terrace and desorbs", "series": [{"series": "A metal's adatom takes a ligand from the terrace and desorbs (the element that it takes: Cl; the atoms of that element that it already has: 1; its other ligands, which are O atoms: 0; the atoms of that element on the cell's terrace: 6)", "what_changes": "the metal and its face", "here": "Ni on Ni(111)"}, {"series": "A metal's adatom takes a ligand from the terrace and desorbs (the metal and its face: Ni on Ni(111); the element that it takes: Cl; the atoms of that element that it already has: 1; its other ligands, which are O atoms: 0)", "what_changes": "the atoms of that element on the cell's terrace", "here": 6}], "method": "The structures were to be converged with r²SCAN+rVV10 on a slab, in the DFT code, after any search for them with a learned potential.", "no_result": "The step wasn't searched, since in a learned potential none of 192 starts relaxed to such a site. DFT didn't test that.", "run_times": ["search for an adatom's site with the learned potential PET-MAD and D3(BJ) (72 atoms): 731 s on 16 vCPUs (AMD EPYC).", "r²SCAN+rVV10 relaxations of a molecule in the DFT code, from several shapes and spins (3 atoms): 1,708 s on 8 vCPUs (AMD EPYC)."]}